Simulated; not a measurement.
{"series": "The cleavage of wurtzite crystals on (1 0 -1 0), with H between sites, 1 in 2 cells", "what_changes": "the crystal", "about": "These values are gathered from the members' own records, and the series may have further members that aren't given here. A pair of members is compared in the methods that have both. The methods disagree on it if two put it in opposite orders, each by more than any stated margin, and it's otherwise too close to tell if one is within that margin. Signs are counted likewise. A percentage is null where the mean size is within the margin. Agreement between methods doesn't show that they're right.", "quantities": [{"quantity": "the change in the relaxed work of separation, in eV for each guest", "methods_and_checks": ["The work of separation is the energy to part the crystal at a cut, per unit area, and so is the sum of the two new faces' energies. The rigid one moves the two sides apart with no atom relaxed, and the traction is its slope with the opening. The relaxed work's change for each guest is the guest's energy on the new face less that in the crystal, which is the segregation energy in Rice and Wang's theory of embrittlement. A negative one weakens the crystal. The number of guests is fixed, as in a fast fracture, and every cell is neutral. r²SCAN relaxed a member in VASP 6.6.1 (a patched build), and any other functional is a single point on its structures, strained to its own lattice but for HSE06 and r²SCAN+rVV10. Values of this sort haven't been checked against measurements."], "members": [{"member": "AlN", "note": "The clean slab's relaxation reaches its held middle, whose bonds changed by up to 1.4% and whose forces reach 0.5 eV/Å. So a thicker slab may give a lower work.", "r2SCAN": -3.18, "PBEsol": -2.96, "r2SCAN+rVV10": -3.18, "HSE06": -3.27}, {"member": "GaN", "r2SCAN": -3.51, "PBEsol": -3.2, "r2SCAN+rVV10": -3.55, "HSE06": -3.65}], "agreement": {"margin": 0.03, "all methods": {"on_each_member's_sign": {"agree": 2, "disagree": 0}, "on_each_pair's_order": {"agree": 1, "disagree": 0}}, "PBEsol against r2SCAN": {"on_each_member's_sign": {"agree": 2, "disagree": 0}, "on_each_pair's_order": {"agree": 1, "disagree": 0}, "mean_difference": 0.265, "mean_absolute_difference_as_percent_of_the_mean_size": 7.9, "mean_absolute_difference_in_changes_between_members_as_percent_of_their_mean_size": 27.3}, "r2SCAN+rVV10 against r2SCAN": {"on_each_member's_sign": {"agree": 2, "disagree": 0}, "on_each_pair's_order": {"agree": 1, "disagree": 0}, "mean_difference": -0.02, "mean_absolute_difference_as_percent_of_the_mean_size": 0.6, "mean_absolute_difference_in_changes_between_members_as_percent_of_their_mean_size": 12.1}, "HSE06 against r2SCAN": {"on_each_member's_sign": {"agree": 2, "disagree": 0}, "on_each_pair's_order": {"agree": 1, "disagree": 0}, "mean_difference": -0.115, "mean_absolute_difference_as_percent_of_the_mean_size": 3.4, "mean_absolute_difference_in_changes_between_members_as_percent_of_their_mean_size": 15.2}}}, {"quantity": "the change in the peak of the rigid traction, in per cent", "methods_and_checks": ["The work of separation is the energy to part the crystal at a cut, per unit area, and so is the sum of the two new faces' energies. The rigid one moves the two sides apart with no atom relaxed, and the traction is its slope with the opening. The relaxed work's change for each guest is the guest's energy on the new face less that in the crystal, which is the segregation energy in Rice and Wang's theory of embrittlement. A negative one weakens the crystal. The number of guests is fixed, as in a fast fracture, and every cell is neutral. r²SCAN relaxed a member in VASP 6.6.1 (a patched build), and any other functional is a single point on its structures, strained to its own lattice but for HSE06 and r²SCAN+rVV10. Values of this sort haven't been checked against measurements."], "members": [{"member": "AlN", "note": "The clean slab's relaxation reaches its held middle, whose bonds changed by up to 1.4% and whose forces reach 0.5 eV/Å. So a thicker slab may give a lower work.", "r2SCAN": -7.1, "PBEsol": -6.3, "r2SCAN+rVV10": -6.9}, {"member": "GaN", "r2SCAN": -25.9, "PBEsol": -27.1, "r2SCAN+rVV10": -25.3}], "agreement": {"margin": 1.0, "all methods": {"on_each_member's_sign": {"agree": 2, "disagree": 0}, "on_each_pair's_order": {"agree": 1, "disagree": 0}}, "PBEsol against r2SCAN": {"on_each_member's_sign": {"agree": 2, "disagree": 0}, "on_each_pair's_order": {"agree": 1, "disagree": 0}, "mean_difference": -0.2, "mean_absolute_difference_as_percent_of_the_mean_size": 6.1, "mean_absolute_difference_in_changes_between_members_as_percent_of_their_mean_size": 10.6}, "r2SCAN+rVV10 against r2SCAN": {"on_each_member's_sign": {"agree": 2, "disagree": 0}, "on_each_pair's_order": {"agree": 1, "disagree": 0}, "mean_difference": 0.4, "mean_absolute_difference_as_percent_of_the_mean_size": 2.4, "mean_absolute_difference_in_changes_between_members_as_percent_of_their_mean_size": 2.1}}}]}